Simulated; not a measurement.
{"series": "Defects on a site of O in zircon-type HfSiO4, at the charge -1", "what_changes": "the guest", "about": "These values are gathered from the members' own records, and the series may have further members that aren't given here. A pair of members is compared in the methods that have both. The methods disagree on it if two put it in opposite orders, each by more than any stated margin, and it's otherwise too close to tell if one is within that margin. Signs are counted likewise. A percentage is null where the mean size is within the margin. Agreement between methods doesn't show that they're right.", "quantities": [{"quantity": "the relaxation volume with the Fermi level tied to the valence band's edge, in Å³", "methods_and_checks": ["Plane-wave PAW DFT, from supercells' stresses, with each method on its own lattice. Against measurements, and as a share of their mean size, HSE06 missed the volumes of 12 dopants in Si, Ge, GaAs and diamond by 20% on average, the pressure shifts of 16 levels in Si, Ge, GaAs and InP by 19%, and the traceless dipoles of 6 defects in Si and diamond by 26%, with every clear sign right. Most of those levels' shifts are largely the band's own. No other host was checked, and so no oxide or nitride."], "members": [{"member": "F on a site of O", "note": "The search had doubts of its own about this state, such as a rearranged host or a poor fit to a point charge.", "HSE06": 5.0, "DD-r²SCAN": 4.7, "r²SCAN": 4.9}, {"member": "N on a site of O", "HSE06": 3.3, "DD-r²SCAN": 3.2, "r²SCAN": 3.3}], "agreement": {"margin": 0.7, "all methods": {"on_each_member's_sign": {"agree": 2, "disagree": 0}, "on_each_pair's_order": {"agree": 1, "disagree": 0}}, "DD-r²SCAN against HSE06": {"on_each_member's_sign": {"agree": 2, "disagree": 0}, "on_each_pair's_order": {"agree": 1, "disagree": 0}, "mean_difference": -0.2, "mean_absolute_difference_as_percent_of_the_mean_size": 4.8, "mean_absolute_difference_in_changes_between_members_as_percent_of_their_mean_size": 11.8}, "r²SCAN against HSE06": {"on_each_member's_sign": {"agree": 2, "disagree": 0}, "on_each_pair's_order": {"agree": 1, "disagree": 0}, "mean_difference": -0.05, "mean_absolute_difference_as_percent_of_the_mean_size": 1.2, "mean_absolute_difference_in_changes_between_members_as_percent_of_their_mean_size": 5.9}}}]}